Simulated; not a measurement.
{"reaction": "RuOF3I + HI → RuOF2I2 + HF", "what": "Protolysis in the gas: the I of HI takes the place of F on Ru, and that leaves with its H.", "about": "One reaction of two uncharged molecules in the gas. The first is a precursor for atomic layer or chemical vapour deposition, a fragment of one or the product of its earlier exchanges, and the other a co-reactant, etchant, by-product or radical that it may meet. Such reactions run where doses overlap, and are only analogues of those on a surface. The reaction was listed by rule, so the same pair may react faster in another way, and its molecules may never have been made. Each is taken as a monomer, though some, such as BH3 and many of Al's, dimerise. Formulas show which atoms are joined, and no multiple bonds.", "method": {"program": "PySCF 2.15.1, in Gaussian basis sets with density fitting. Elements beyond Kr have scalar-relativistic core potentials, and lighter ones no relativity.", "search": "The learned potential OrbMol-v2 searched each molecule's shapes, conformers and spins. It sought the path from random guesses with the bonds half made, and by drawing the free molecules together, and followed each saddle down on both sides. Isomers of one complex are taken to interconvert freely.", "structures": "The lowest few forms of each molecule and the lowest path's saddles were relaxed in ωB97X-D3(BJ), in def2-TZVP with def2-SVP on C and H. So were that path's intermediates, and the reactants' complex and the deepest one where the potential binds them by over 34 kJ/mol, in one whole spin. That functional also gave the harmonic vibrations (by finite differences), the dipoles, the Mayer bond orders and the Hirshfeld charges, whose free atoms are spherical, spin-restricted Hartree–Fock ones.", "energies": "Single points on those structures in def2-TZVPD, with no counterpoise correction. ωB97M-V is the main method, and each molecule has the spin that is lowest in it. Open shells are unrestricted, and so is a singlet saddle, pair's complex or molecule with a partly filled d shell, where ωB97X-D3(BJ) finds that lower. Those states were tested for stability only in that functional, from which the others start. The d⁰ molecules of Cr, Ru and Os were tested too, unless a doubt says otherwise, but are taken as open shells only where all four functionals prefer that by 8 kJ/mol or more, since exact exchange favours it. Other singlet molecules are restricted and untested. r²SCAN has no exact exchange, and usually puts barriers too low. Spin–orbit coupling is left out, but for the levels of free O, OH and halogen atoms, which are from separate first-order PBE0 runs in our DFT code.", "CCSD(T)": "On restricted Hartree–Fock orbitals with a frozen core, in def2-TZVPP, plus MP2's change on going to def2-QZVPP. It isn't extrapolated to a complete basis. Transition metals' outer s and p shells, and the d shells of Ga to Br and In to I, are correlated in these valence bases with no counterpoise correction, which overbinds their saddles and complexes (by up to 26 kJ/mol, or 39%, in a few tests in MP2).", "thermal_terms": "Ideal gases at 1 bar, of rigid rotors with unscaled harmonic vibrations, each in one conformer. The entropy of modes under about 100 cm⁻¹ is damped by Grimme's formula. All the methods share these terms.", "rates": "Transition-state theory from the free reactants over each saddle, with Eckart's tunnelling. That is in series with their meeting, as hard spheres 5 Å across, and with the products' parting, by detailed balance with such a meeting (or for a single product, with its falling apart at kT/h). They're forward rates, in the limit of high pressure, with any complex in a steady state. An error of 10 kJ/mol changes one eightfold at 300 °C. The shared entropies' error can be tenfold too, and isn't in the spread."}, "known_errors": ["Against measurements on small molecules, ωB97M-V missed three of our five marks. Its reaction enthalpies are off by 7 kJ/mol on average (8%) in 27 cases with no transition metal, which passed, and by 20 (24%) in 14 with one, which missed. Its 16 rates of abstraction are off threefold on average, which passed. Its 12 other rates are off twentyfold, and their changes between like cases by 106%, which missed. The worst are its only two of transition metals: Ti(NMe2)4 with NH3 is ten million times too slow, for no known reason, and Fe(CO)4 with H2, which changes spin, 20,000 times too fast. Its 20 activation energies are off by 7 kJ/mol (42%), which missed. In that order CCSD(T), which lacks that Ti case, is off by 6%, 16%, elevenfold, eightfold and 21%. Four more cases have no calculated rate. Nearly all the rates are of silanes and germanes, and none is of Mo, W, Ru, Rh or Ir, nor of an exchange between centres, a silylation, an addition to an oxo or a transfer of O.", "In 47 random cases with a rate, most of them small, a separate search from other random starts gave one over ten times higher in 1 (2%), by 300,000 times, and over ten times lower in 2.", "DFT refines only the potential's lowest saddle for a stage, unless that fails. "], "molecules": {"RuOF3I": {"spin": "singlet", "reacting_bonds": ["Ru–F 1.83 Å, order 0.78"], "charges_e": ["Ru +0.83"], "dipole_D": 2.72, "symmetry_number": 1}, "HI": {"spin": "singlet", "reacting_bonds": ["H–I 1.61 Å, order 0.99"], "dipole_D": 0.51, "symmetry_number": 1}, "RuOF2I2": {"spin": "singlet", "reacting_bonds": ["Ru–I 2.55 Å, order 1.11"], "charges_e": ["Ru +0.70"], "dipole_D": 3.02, "symmetry_number": 1}, "HF": {"spin": "singlet", "reacting_bonds": ["H–F 0.93 Å, order 0.97"], "dipole_D": 1.9, "symmetry_number": 1}}, "reaction_enthalpy_at_298_K_kJ_mol": {"ωB97M-V": -74.4, "PW6B95-D3(BJ)": -86.2, "PBE0-D3(BJ)": -85.3, "r²SCAN-D4": -63.0, "CCSD(T)": -94.8, "range": "31.8 kJ/mol, 39% of their mean size", "signs": "agree"}, "of_which_zero_point_kJ_mol": 5.5, "reaction_entropy_at_298_K_J_mol_K": -5.1, "ωB97M-V_reaction_free_energy_at_1_bar_kJ_mol": {"100 °C": -72.2, "200 °C": -71.5, "300 °C": -70.7, "400 °C": -69.9}, "paths": [{"whole_spin": "singlet", "tries": 216, "path": "The lowest found. A lower one may exist.", "stages": [{"saddle_between": "the reactants' complex and the products' complex, by descents in DFT", "imaginary_mode_cm-1": "755i", "enthalpy_over_the_free_reactants_at_298_K_kJ_mol": {"ωB97M-V": 40.6, "PW6B95-D3(BJ)": 26.9, "PBE0-D3(BJ)": 24.7, "r²SCAN-D4": 12.8, "CCSD(T)": 22.2, "range": "27.8 kJ/mol, 109% of their mean size", "signs": "agree"}, "of_which_zero_point_kJ_mol": -0.8, "entropy_at_298_K_J_mol_K": -152.5, "parting": ["Ru–F 1.98 Å, order 0.57", "H–I 1.70 Å, order 0.76"], "forming": ["Ru–I 2.87 Å, order 0.57", "H–F 1.46 Å, order 0.16"], "charge_on_the_first_reactants_atoms_e": -0.16, "structure_Å": "Ru 0.00 0.00 0.00; F 1.63 -1.12 0.15; F 1.28 1.28 -0.48; F -0.76 -1.55 0.74; I 0.16 0.90 2.35; O -1.30 0.65 -0.66; I 0.40 -1.37 -2.49; H 1.50 -1.61 -1.22"}]}], "rates": {"°C": [100, 200, 300, 400], "log10_rate_constant_cm3_per_molecule_and_s": {"ωB97M-V": [-19.9, -18.7, -17.8, -17.1], "PW6B95-D3(BJ)": [-18.0, -17.2, -16.5, -16.1], "PBE0-D3(BJ)": [-17.7, -16.9, -16.3, -15.9], "r²SCAN-D4": [-16.1, -15.6, -15.3, -15.0], "CCSD(T)": [-17.4, -16.6, -16.1, -15.7], "range": [3.8, 3.1, 2.5, 2.1]}, "ωB97M-V_log10_chance_per_collision": [-10.3, -9.1, -8.2, -7.6], "ωB97M-V_limited_at_300_°C_by": "a saddle", "ωB97M-V_tunnelling_factor_at_the_highest_saddle": [1.5, 1.3, 1.2, 1.1]}, "run_times": ["search over shapes, conformers and spins, with the learned potential OrbMol-v2, 4 runs (2 to 6 atoms): 7 to 37 s each on 4 vCPUs (AMD EPYC, Intel Xeon).", "ωB97X-D3(BJ) relaxations and vibrations, and single points in four functionals, in PySCF, 2 runs (6 atoms): 5,389 to 7,442 s each on 16 vCPUs (AMD EPYC, Intel Xeon).", "ωB97X-D3(BJ) relaxations and vibrations, and single points in four functionals, in PySCF, 2 runs (2 atoms): 10 to 11 s each on 4 vCPUs (AMD EPYC).", "search for a reaction's path, with the learned potential OrbMol-v2, 2 runs (8 atoms): 153 to 306 s each on 16 vCPUs (AMD EPYC).", "ωB97X-D3(BJ) saddle search and vibrations, and single points in four functionals, in PySCF (8 atoms): 2,911 s on 8 vCPUs (Intel Xeon).", "CCSD(T) in a triple-zeta basis, and MP2 in that and a quadruple-zeta one, in PySCF, 3 runs (6 to 8 atoms): 1,046 to 2,356 s each on 16 vCPUs (AMD EPYC, Intel Xeon).", "CCSD(T) in a triple-zeta basis, and MP2 in that and a quadruple-zeta one, in PySCF, 2 runs (2 atoms): 4 to 5 s each on 4 vCPUs (AMD EPYC)."]}